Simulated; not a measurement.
{"series": "Paramagnetic pairs with Zn on a site of Sn in rutile SnO₂, at the charge 0", "what_changes": "its partner (a small v is a vacancy)", "about": "These values are gathered from the members' own records, and the series may have further members that aren't given here. A pair of members is compared in the methods that have both. The methods disagree on it if two put it in opposite orders, each by more than any stated margin, and it's otherwise too close to tell if one is within that margin. Signs are counted likewise. A percentage is null where the mean size is within the margin. Agreement between methods doesn't show that they're right.", "quantities": [{"quantity": "the principal hyperfine coupling of ¹⁷O, for the shell and along the axis where it's largest in HSE06, in MHz", "methods_and_checks": ["These are calculated by DFT in VASP, in HSE06, a dielectric-dependent PBE0, r²SCAN and PBEsol, all at HSE06's static structure, with no spin–orbit coupling. Even in the hybrids, a small isotropic part can be off by tens of per cent or more for that reason, as each record's tests on radicals show. Each cell has one k-point. For the same spin density a coupling goes as 1/S. Against measured couplings, HSE06's median error in size was 7% for nuclei other than transition-metal guests' own, which passed our check, and 39% for those, which missed it: d³ and d⁵ ions were too small, and the d⁷ and d⁸ ions of Co, Ni and Cu too large."], "members": [{"member": "F_O, S = 1/2", "HSE06": -318.0, "DD-PBE0": -318.0, "r²SCAN": -332.0, "PBEsol": -174.0}, {"member": "H_i, S = 1/2", "HSE06": -318.0, "DD-PBE0": -318.0, "r²SCAN": -337.0, "PBEsol": -178.0}, {"member": "N_O, S = 1/2", "HSE06": -118.0, "DD-PBE0": -118.0, "r²SCAN": -131.0, "PBEsol": -105.0}, {"member": "Nb_Sn, S = 1/2", "HSE06": -318.0, "DD-PBE0": -318.0, "r²SCAN": -330.0, "PBEsol": -171.0}, {"member": "Sb_Sn, S = 1/2", "HSE06": -318.0, "DD-PBE0": -318.0, "r²SCAN": -326.0, "PBEsol": -169.0}, {"member": "Ta_Sn, S = 1/2", "HSE06": -318.0, "DD-PBE0": -318.0, "r²SCAN": -329.0, "PBEsol": -170.0}], "agreement": {"margin": 1.0, "all methods": {"on_each_member's_sign": {"agree": 6, "disagree": 0}, "on_each_pair's_order": {"agree": 5, "disagree": 0, "too_close_to_tell": 10}}, "DD-PBE0 against HSE06": {"on_each_member's_sign": {"agree": 6, "disagree": 0}, "on_each_pair's_order": {"agree": 5, "disagree": 0, "too_close_to_tell": 10}, "mean_difference": 0.0, "mean_absolute_difference_as_percent_of_the_mean_size": 0.0, "mean_absolute_difference_in_changes_between_members_as_percent_of_their_mean_size": 0.0}, "r²SCAN against HSE06": {"on_each_member's_sign": {"agree": 6, "disagree": 0}, "on_each_pair's_order": {"agree": 5, "disagree": 0, "too_close_to_tell": 10}, "mean_difference": -12.8, "mean_absolute_difference_as_percent_of_the_mean_size": 4.5, "mean_absolute_difference_in_changes_between_members_as_percent_of_their_mean_size": 6.5}, "PBEsol against HSE06": {"on_each_member's_sign": {"agree": 6, "disagree": 0}, "on_each_pair's_order": {"agree": 5, "disagree": 0, "too_close_to_tell": 10}, "mean_difference": 124.0, "mean_absolute_difference_as_percent_of_the_mean_size": 43.4, "mean_absolute_difference_in_changes_between_members_as_percent_of_their_mean_size": 70.7}}}, {"quantity": "the principal hyperfine coupling of ¹¹⁹Sn, for the shell and along the axis where it's largest in HSE06, in MHz", "methods_and_checks": ["These are calculated by DFT in VASP, in HSE06, a dielectric-dependent PBE0, r²SCAN and PBEsol, all at HSE06's static structure, with no spin–orbit coupling. Even in the hybrids, a small isotropic part can be off by tens of per cent or more for that reason, as each record's tests on radicals show. Each cell has one k-point. For the same spin density a coupling goes as 1/S. Against measured couplings, HSE06's median error in size was 7% for nuclei other than transition-metal guests' own, which passed our check, and 39% for those, which missed it: d³ and d⁵ ions were too small, and the d⁷ and d⁸ ions of Co, Ni and Cu too large."], "members": [{"member": "F_O, S = 1/2", "HSE06": 155.0, "DD-PBE0": 154.0, "r²SCAN": 164.0, "PBEsol": 173.0}, {"member": "H_i, S = 1/2", "HSE06": 153.0, "DD-PBE0": 153.0, "r²SCAN": 162.0, "PBEsol": 177.0}, {"member": "N_O, S = 1/2", "HSE06": 321.0, "DD-PBE0": 318.0, "r²SCAN": 364.0, "PBEsol": 301.0}, {"member": "Nb_Sn, S = 1/2", "HSE06": 151.0, "DD-PBE0": 150.0, "r²SCAN": 161.0, "PBEsol": 170.0}, {"member": "Sb_Sn, S = 1/2", "HSE06": 156.0, "DD-PBE0": 155.0, "r²SCAN": 165.0, "PBEsol": 171.0}, {"member": "Ta_Sn, S = 1/2", "HSE06": 152.0, "DD-PBE0": 151.0, "r²SCAN": 161.0, "PBEsol": 170.0}], "agreement": {"margin": 1.0, "all methods": {"on_each_member's_sign": {"agree": 6, "disagree": 0}, "on_each_pair's_order": {"agree": 7, "disagree": 2, "too_close_to_tell": 6}}, "DD-PBE0 against HSE06": {"on_each_member's_sign": {"agree": 6, "disagree": 0}, "on_each_pair's_order": {"agree": 11, "disagree": 0, "too_close_to_tell": 4}, "mean_difference": -1.17, "mean_absolute_difference_as_percent_of_the_mean_size": 0.6, "mean_absolute_difference_in_changes_between_members_as_percent_of_their_mean_size": 1.7}, "r²SCAN against HSE06": {"on_each_member's_sign": {"agree": 6, "disagree": 0}, "on_each_pair's_order": {"agree": 11, "disagree": 0, "too_close_to_tell": 4}, "mean_difference": 14.8, "mean_absolute_difference_as_percent_of_the_mean_size": 8.2, "mean_absolute_difference_in_changes_between_members_as_percent_of_their_mean_size": 20.0}, "PBEsol against HSE06": {"on_each_member's_sign": {"agree": 6, "disagree": 0}, "on_each_pair's_order": {"agree": 8, "disagree": 2, "too_close_to_tell": 5}, "mean_difference": 12.3, "mean_absolute_difference_as_percent_of_the_mean_size": 10.5, "mean_absolute_difference_in_changes_between_members_as_percent_of_their_mean_size": 26.9}}}]}